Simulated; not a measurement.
{"series": "The ideal strength of B2 crystals in tension along [2 1 0]", "what_changes": "the crystal", "about": "These values are gathered from the members' own records, and the series may have further members that aren't given here. A pair of members is compared in the methods that have both. The methods disagree on it if two put it in opposite orders, each by more than any stated margin, and it's otherwise too close to tell if one is within that margin. Signs are counted likewise. A percentage is null where the mean size is within the margin. Agreement between methods doesn't show that they're right.", "quantities": [{"quantity": "the peak stress, in GPa", "methods_and_checks": ["The ideal strength is the first peak of the true stress against the engineering strain, along a path that keeps the cell's periodicity and the symmetry that the load leaves. It is an upper bound for a crystal with no defects, and real ones usually fail far below it. Each functional followed its own path in VASP 6.6.1 (a patched build). On the cases calculated so far, the main method missed its check against published measurements, most of them taken from abstracts or at second hand: the limit in tension should be at least the strength of the best whiskers, nanowires and sheets, and was 2.4 times that at the median of 31 axes. But it was over 10% below in 5, mostly fcc metals along [1 1 0], whose measurements are themselves doubtful. Over all, the order was right in 84% of the pairs whose measurements differ by over 30%."], "members": [{"member": "B2 CoAl", "note": "In r²SCAN the path becomes unstable at about 21.2% strain and 26.3 GPa, which is 80% of its highest stress, by a soft phonon at q = (0.5, 0, 0.5). Beyond that the crystal would leave this path. It may fail there, or turn into a less symmetric form that carries more, which wasn't followed. At the highest stress, r²SCAN has a state with moments of up to 1.2 μB that is 121.2 meV an atom lower. On the same structure its stress is about 23.1 GPa, against 33.0 without spin. That order isn't included.", "r2SCAN": 33.0, "PBEsol": 31.0, "RPBE": 26.8}, {"member": "B2 NiAl", "note": "In r²SCAN the path becomes unstable at about 28.3% strain and 22.2 GPa, which is 85% of its highest stress, by a soft phonon at q = (0.5, 0, 0.5). Beyond that the crystal would leave this path. It may fail there, or turn into a less symmetric form that carries more, which wasn't followed.", "r2SCAN": 26.2, "PBEsol": 24.5, "RPBE": 20.6}, {"member": "B2 RuAl", "note": "In r²SCAN the path becomes unstable at about 16.6% strain and 29.7 GPa, which is 95% of its highest stress, by a soft phonon at q = (0.5, 0.5, 0). Beyond that the crystal would leave this path. It may fail there, or turn into a less symmetric form that carries more, which wasn't followed.", "r2SCAN": 31.4, "PBEsol": 28.4, "RPBE": 25.8}, {"member": "B2 RuSi", "note": "In r²SCAN the path becomes unstable at about 6.8% strain and 18.5 GPa, which is 63% of its highest stress, by a soft phonon at Γ. Beyond that the crystal would leave this path. It may fail there, or turn into a less symmetric form that carries more, which wasn't followed.", "r2SCAN": 29.5, "PBEsol": 29.4, "RPBE": 25.4}], "agreement": {"margin": 0.2, "all methods": {"on_each_member's_sign": {"agree": 4, "disagree": 0}, "on_each_pair's_order": {"agree": 5, "disagree": 1}}, "PBEsol against r2SCAN": {"on_each_member's_sign": {"agree": 4, "disagree": 0}, "on_each_pair's_order": {"agree": 5, "disagree": 1}, "mean_difference": -1.7, "mean_absolute_difference_as_percent_of_the_mean_size": 5.7, "mean_absolute_difference_in_changes_between_members_as_percent_of_their_mean_size": 40.4}, "RPBE against r2SCAN": {"on_each_member's_sign": {"agree": 4, "disagree": 0}, "on_each_pair's_order": {"agree": 6, "disagree": 0}, "mean_difference": -5.37, "mean_absolute_difference_as_percent_of_the_mean_size": 17.9, "mean_absolute_difference_in_changes_between_members_as_percent_of_their_mean_size": 28.3}}}, {"quantity": "the strain at the peak, in per cent", "methods_and_checks": ["The ideal strength is the first peak of the true stress against the engineering strain, along a path that keeps the cell's periodicity and the symmetry that the load leaves. It is an upper bound for a crystal with no defects, and real ones usually fail far below it. Each functional followed its own path in VASP 6.6.1 (a patched build). On the cases calculated so far, the main method missed its check against published measurements, most of them taken from abstracts or at second hand: the limit in tension should be at least the strength of the best whiskers, nanowires and sheets, and was 2.4 times that at the median of 31 axes. But it was over 10% below in 5, mostly fcc metals along [1 1 0], whose measurements are themselves doubtful. Over all, the order was right in 84% of the pairs whose measurements differ by over 30%."], "members": [{"member": "B2 CoAl", "note": "In r²SCAN the path becomes unstable at about 21.2% strain and 26.3 GPa, which is 80% of its highest stress, by a soft phonon at q = (0.5, 0, 0.5). Beyond that the crystal would leave this path. It may fail there, or turn into a less symmetric form that carries more, which wasn't followed. At the highest stress, r²SCAN has a state with moments of up to 1.2 μB that is 121.2 meV an atom lower. On the same structure its stress is about 23.1 GPa, against 33.0 without spin. That order isn't included.", "r2SCAN": 40.0, "PBEsol": 40.0, "RPBE": 37.5}, {"member": "B2 NiAl", "note": "In r²SCAN the path becomes unstable at about 28.3% strain and 22.2 GPa, which is 85% of its highest stress, by a soft phonon at q = (0.5, 0, 0.5). Beyond that the crystal would leave this path. It may fail there, or turn into a less symmetric form that carries more, which wasn't followed.", "r2SCAN": 40.0, "PBEsol": 40.0, "RPBE": 37.5}, {"member": "B2 RuAl", "note": "In r²SCAN the path becomes unstable at about 16.6% strain and 29.7 GPa, which is 95% of its highest stress, by a soft phonon at q = (0.5, 0.5, 0). Beyond that the crystal would leave this path. It may fail there, or turn into a less symmetric form that carries more, which wasn't followed.", "r2SCAN": 19.7, "PBEsol": 17.5, "RPBE": 18.1}, {"member": "B2 RuSi", "note": "In r²SCAN the path becomes unstable at about 6.8% strain and 18.5 GPa, which is 63% of its highest stress, by a soft phonon at Γ. Beyond that the crystal would leave this path. It may fail there, or turn into a less symmetric form that carries more, which wasn't followed.", "r2SCAN": 20.0, "PBEsol": 17.5, "RPBE": 17.5}], "agreement": {"margin": 2.0, "all methods": {"on_each_member's_sign": {"agree": 4, "disagree": 0}, "on_each_pair's_order": {"agree": 4, "disagree": 0, "too_close_to_tell": 2}}, "PBEsol against r2SCAN": {"on_each_member's_sign": {"agree": 4, "disagree": 0}, "on_each_pair's_order": {"agree": 4, "disagree": 0, "too_close_to_tell": 2}, "mean_difference": -1.17, "mean_absolute_difference_as_percent_of_the_mean_size": 3.9, "mean_absolute_difference_in_changes_between_members_as_percent_of_their_mean_size": 12.0}, "RPBE against r2SCAN": {"on_each_member's_sign": {"agree": 4, "disagree": 0}, "on_each_pair's_order": {"agree": 4, "disagree": 0, "too_close_to_tell": 2}, "mean_difference": -2.27, "mean_absolute_difference_as_percent_of_the_mean_size": 7.6, "mean_absolute_difference_in_changes_between_members_as_percent_of_their_mean_size": 3.3}}}]}